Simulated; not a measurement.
{"material": "P2₁3 FeSi(110) on F-43m CdSe(110)", "family": "junctions of semiconductors and insulators", "design": {"substrate": "CdSe F-43m", "film": "FeSi", "fit": 1}, "method": "One abrupt interface between two stoichiometric slabs in vacuum, at 0 K, with the film strained to the substrate. Indices are on the axes of each space group's standard setting. Each crystal was relaxed beforehand in r²SCAN+rVV10 in VASP. The learned potential PET-MAD ranked its faces and endings, and with D3 chose the arrangement, and but for magnetic metals and some other magnets set the film's thinning and inner displacements and each slab's far face, which DFT holds as they are. r²SCAN+rVV10 in our DFT code (PAW, 480 eV, dipole correction) relaxed up to 6 Å on each side of the interface, and the same atoms of each slab alone, for up to three pairs of endings. The values are those of the pair with the highest work of separation less the cost of its two cuts, which is the potential's less what the bare slabs gain in DFT. Band edges are those of the unstrained bulk crystals in HSE06, plus any spin–orbit shift from r²SCAN in VASP, lined up by the atoms' potentials in each slab's middle, and followed to the interface along any field there.", "check_against_measurements": {"summary": "The valence offsets were compared with published measurements on 103 pairs, whatever face was measured, and the conduction offsets on 40, many of them derived from measured gaps. They were 0.91 and 0.93 eV off (root mean square). Half of the valence offsets were within 0.38 eV, but 19 missed by over 1 eV, and the worst by 3.9 eV. Sorted afterwards, those with a face that is said to be made neutral by a partly filled plane, or with a warning of a field, did no better than predicting no change, and those with a gap of over 6 eV were about 1.2 eV off. The work and the dipole are unchecked. About a fifth of the library was added after this comparison: most of its magnets, ordered alloys and semimetals, every crystal of over 24 atoms, and those with Pr, Nd or a noble gas.", "properties": {"valence offset": {"bar": "missed, with a mean error in a change of 0.92 eV, against a bar of 0.35 and 1.76 for predicting no change", "least_change_taken_as_resolved": "0.95 eV"}, "conduction offset": {"bar": "missed, with a mean error in a change of 0.70 eV, against a bar of 0.35 and 1.42 for predicting no change", "least_change_taken_as_resolved": "0.95 eV"}}}, "known_limit": "Our DFT code often warns that a k-mesh, which is shifted off Γ, lacks the crystal's symmetry. For 107 bulk crystals with that warning, the HSE06 gaps were within 0.1 eV of VASP's. Its effect on the slabs is untested.", "warnings": ["FeSi is taken to have no magnetic order, and so has no spin here, whether or not r²SCAN would give it a moment.", "Nothing tests how far the two crystals would react in time, or whether this interface could be grown. Other faces, endings or oxygen contents can give very different values."], "caution": "Some of these results are doubtful; see the notes after them.", "substrate": {"formula": "CdSe", "space_group": "F-43m", "lattice_lengths_A": [6.111, 6.111, 6.111], "face": "(110)", "cells_in_the_ending": 1, "outer_planes_before_relaxing": "CdSe, CdSe at 2.2 Å", "on_the_relaxed_bare_face": "each element's outermost atom lies at a depth of 0.0 Å for Se and 0.7 Å for Cd", "hse06_gap_eV": 1.39, "r2scan_rvv10_gap_without_spin_orbit_coupling_eV": 1.01, "spin_orbit_coupling_included": true, "bare_ionisation_energy_eV": 6.18, "bare_electron_affinity_eV": 4.79}, "film": {"formula": "FeSi", "space_group": "P2_13", "lattice_lengths_A": [4.399, 4.399, 4.399], "face": "(110)", "cells_in_the_ending": 1, "outer_planes_before_relaxing": "Si, FeSi at 0.6 Å, Fe₂ at 1.3 Å, FeSi at 2.1 Å", "on_the_relaxed_bare_face": "each element's outermost atom lies at a depth of 0.0 Å for Si and 0.6 Å for Fe", "note": "The lattice lengths are the unstrained crystal's, and the bare levels the strained film's.", "hse06_gap_eV": 1.46, "r2scan_rvv10_gap_without_spin_orbit_coupling_eV": 0.33, "spin_orbit_coupling_included": false, "bare_ionisation_energy_eV": 5.93, "bare_electron_affinity_eV": 4.48}, "fit": "1 cell of FeSi(110) on 1 of CdSe(110), with [001] along [1-10], in 26.4 Å² and 86 atoms; the film is strained by −1.8% and −1.8% in the plane and +1.3% along its normal", "values": {"valence_offset_eV": 1.18, "conduction_offset_eV": 1.25, "work_of_separation_J_per_m2": 1.46, "shortest_distance_across_A": 2.44, "interface_dipole_eV": 0.93, "alignment": "staggered (type II), with the lower conduction edge in CdSe and the higher valence edge in FeSi"}, "standard_errors": {"valence_offset_eV": 0.2, "conduction_offset_eV": 0.2, "interface_dipole_eV": 0.2}, "definitions": {"valence_offset_eV": "The film's valence edge less the substrate's.", "conduction_offset_eV": "The film's conduction edge less the substrate's.", "work_of_separation_J_per_m2": "The energy to part the interface into two relaxed slabs, with the film still strained.", "shortest_distance_across_A": "The shortest distance between an atom of the substrate and one of the film.", "interface_dipole_eV": "How far joining raises the film's levels against the substrate's, from where a common vacuum level puts them.", "standard_errors": "Rough allowances for tied endings, a field in a slab, charge in r²SCAN's bands or a semimetal's gap on the k-mesh. They aren't statistical, and leave out the method's own error."}, "search": ["the learned potential PET-MAD, with D3's dispersion, relaxed 32 placings, and has a work of separation of 1.63 J/m² for this one", "CdSe ends, before relaxing and in one cell of its face, in CdSe, CdSe at 2.2 Å", "FeSi ends, before relaxing and in one cell of its face, in Si, FeSi at 0.6 Å, Fe₂ at 1.3 Å, FeSi at 2.1 Å", "FeSi is chiral, and the search may have laid it in either hand"], "other_endings": [], "bonding": "shortest distance across 2.44 Å (Fe–Se, the film's atom first); contacts within 1.17 times their covalent radii and 0.7 Å of both atoms' shortest: Fe–Se 7.6 per nm² at 2.44–2.56 Å, Fe–Cd 11.4 per nm² at 2.64–3.00 Å, Si–Cd 7.6 per nm² at 2.74–2.89 Å", "structure": {"cell_A": [[4.321, 0.0, 0.0], [0.0, 6.111, 0.0], [0.0, 0.0, 61.44]], "symbols": "Cd Se Cd Se Cd Se Cd Se Cd Se Cd Se Cd Se Cd Se Cd Se Cd Se Cd Se Si Fe Si Fe Fe Fe Si Si Si Fe Si Fe Fe Fe Si Si Si Fe Si Fe Fe Fe Si Si Si Fe Si Fe Fe Fe Si Si Si Fe Si Fe Fe Fe Si Si Si Fe Si Fe Fe Fe Si Si Si Fe Si Fe Fe Fe Si Si Si Fe Si Fe Fe Fe Si Si", "substrate_atoms": 22, "positions_from_the_learned_potential_A": [[0.0, 0.48, 7.59], [2.17, 1.69, 6.86], [2.17, 3.07, 9.08], [0.0, 4.6, 9.25], [0.01, 0.04, 11.41], [2.16, 1.57, 11.32], [2.16, 3.06, 13.51], [0.0, 4.58, 13.51], [0.0, 0.0, 15.67], [2.16, 1.53, 15.67], [2.16, 3.06, 17.83], [0.0, 4.58, 17.83], [0.0, 0.0, 19.99], [2.16, 1.53, 19.99], [2.16, 3.06, 22.15], [0.0, 4.58, 22.15], [4.31, 0.02, 24.27], [2.15, 1.53, 24.34], [2.18, 3.12, 26.39], [0.02, 4.62, 26.44], [3.94, 5.44, 28.9], [2.92, 1.8, 28.79], [3.86, 5.65, 54.58], [1.7, 0.09, 54.0], [2.98, 1.93, 54.01], [0.79, 2.42, 53.34], [2.94, 4.05, 53.17], [3.89, 0.31, 52.43], [0.83, 4.55, 52.62], [1.65, 0.94, 51.89], [3.81, 2.52, 51.52], [1.7, 3.17, 50.93], [3.01, 4.97, 50.93], [0.76, 5.54, 50.22], [2.93, 0.97, 50.05], [3.88, 3.34, 49.36], [0.84, 1.52, 49.35], [1.65, 4.01, 48.79], [3.81, 5.55, 48.37], [1.72, 0.12, 47.79], [3.01, 1.93, 47.8], [0.76, 2.49, 47.08], [2.92, 4.02, 46.93], [3.88, 0.28, 46.22], [0.85, 4.58, 46.21], [1.65, 0.96, 45.64], [3.81, 2.49, 45.22], [1.72, 3.17, 44.64], [3.01, 4.98, 44.65], [0.76, 5.54, 43.93], [2.92, 0.96, 43.78], [3.88, 3.33, 43.07], [0.85, 1.52, 43.06], [1.65, 4.01, 42.49], [3.81, 5.55, 42.07], [1.72, 0.12, 41.49], [3.01, 1.93, 41.49], [0.76, 2.49, 40.78], [2.92, 4.02, 40.62], [3.88, 0.28, 39.91], [0.85, 4.58, 39.91], [1.65, 0.96, 39.34], [3.81, 2.49, 38.92], [1.72, 3.17, 38.34], [3.01, 4.98, 38.34], [0.76, 5.54, 37.63], [2.92, 0.96, 37.47], [3.88, 3.33, 36.76], [0.85, 1.52, 36.76], [1.65, 4.01, 36.18], [3.81, 5.55, 35.76], [1.72, 0.11, 35.19], [3.01, 1.93, 35.2], [0.77, 2.48, 34.5], [2.92, 4.02, 34.33], [3.87, 0.29, 33.63], [0.84, 4.59, 33.62], [1.66, 0.93, 33.04], [3.81, 2.51, 32.65], [1.72, 3.16, 32.09], [3.01, 5.0, 32.0], [0.77, 5.52, 31.37], [2.98, 1.01, 31.2], [3.88, 3.28, 30.46], [0.89, 1.5, 30.6], [1.69, 4.0, 30.02]], "relaxed_positions_A": [[0.0, 0.48, 7.59], [2.17, 1.69, 6.86], [2.17, 3.07, 9.08], [0.0, 4.6, 9.25], [0.01, 0.04, 11.41], [2.16, 1.57, 11.32], [2.16, 3.06, 13.51], [0.0, 4.58, 13.51], [0.0, 0.0, 15.67], [2.16, 1.53, 15.67], [2.16, 3.06, 17.83], [0.0, 4.58, 17.83], [0.0, 0.0, 19.99], [2.16, 1.53, 19.99], [2.16, 3.06, 22.15], [0.0, 4.58, 22.15], [4.32, 0.01, 24.3], [2.17, 1.52, 24.31], [2.2, 3.08, 26.42], [0.05, 4.59, 26.43], [3.93, 5.44, 28.93], [2.89, 1.79, 28.78], [3.85, 5.66, 54.6], [1.7, 0.1, 54.01], [2.97, 1.95, 54.02], [0.79, 2.43, 53.36], [2.94, 4.06, 53.18], [3.89, 0.32, 52.44], [0.83, 4.56, 52.63], [1.65, 0.95, 51.9], [3.8, 2.53, 51.53], [1.7, 3.18, 50.94], [3.0, 4.98, 50.95], [0.76, 5.55, 50.23], [2.92, 0.98, 50.06], [3.88, 3.35, 49.37], [0.84, 1.53, 49.36], [1.64, 4.03, 48.8], [3.8, 5.56, 48.38], [1.72, 0.13, 47.8], [3.01, 1.94, 47.81], [0.76, 2.5, 47.09], [2.92, 4.03, 46.94], [3.88, 0.29, 46.23], [0.85, 4.59, 46.22], [1.64, 0.97, 45.65], [3.8, 2.5, 45.23], [1.72, 3.18, 44.65], [3.01, 4.99, 44.66], [0.76, 5.55, 43.94], [2.92, 0.97, 43.79], [3.88, 3.35, 43.08], [0.85, 1.53, 43.07], [1.64, 4.03, 42.5], [3.8, 5.56, 42.08], [1.72, 0.13, 41.5], [3.01, 1.94, 41.51], [0.76, 2.5, 40.79], [2.92, 4.03, 40.64], [3.88, 0.29, 39.93], [0.85, 4.59, 39.92], [1.64, 0.97, 39.35], [3.8, 2.5, 38.93], [1.72, 3.18, 38.35], [3.01, 4.99, 38.36], [0.76, 5.55, 37.64], [2.92, 0.97, 37.48], [3.88, 3.35, 36.78], [0.85, 1.53, 36.77], [1.64, 4.03, 36.2], [3.8, 5.56, 35.78], [1.72, 0.13, 35.21], [3.01, 1.94, 35.21], [0.76, 2.5, 34.5], [2.92, 4.03, 34.34], [3.87, 0.29, 33.64], [0.85, 4.6, 33.63], [1.64, 0.94, 33.06], [3.8, 2.52, 32.66], [1.72, 3.16, 32.1], [3.01, 5.01, 32.01], [0.77, 5.53, 31.37], [2.96, 1.02, 31.22], [3.87, 3.27, 30.45], [0.89, 1.5, 30.6], [1.68, 4.0, 30.02]], "largest_force_eV_per_A": 0.016}, "notes_on_the_results": {"warnings": ["Alone, the slab of FeSi has states deep in its gap, as a face that isn't fully reconstructed does. Its bare levels, the dipole and the work may therefore be far from a real surface's, and so may the line-up where the crystals hardly bond.", "In r²SCAN's narrower gaps the two crystals' bands overlap, so charge that passes between them may make the offsets too small."]}, "run_times": ["structure search with the learned potential PET-MAD and D3 (86 atoms): 162 s on 16 vCPUs (AMD EPYC).", "r²SCAN+rVV10 potentials and edges of a bulk crystal in our DFT code, 2 runs (2 to 8 atoms): 6 s each on 16 vCPUs (AMD EPYC, Intel Xeon).", "HSE06 band edges of a bulk crystal in our DFT code, 2 runs (2 to 8 atoms): 10 to 11 s each on 16 vCPUs (AMD EPYC, Intel Xeon).", "r²SCAN+rVV10 relaxation of a slab in our DFT code, 3 runs (22 to 86 atoms): 31 to 254 s each on 16 vCPUs (AMD EPYC).", "r²SCAN+rVV10 single point of a slab in our DFT code, 3 runs (22 to 86 atoms): 18 to 150 s each on 16 vCPUs (AMD EPYC)."]}